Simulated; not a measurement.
{"material": "P4/mmm Ba₂Nb₅O₉(001) on P-6m2 InSe(0001)", "family": "metals on semiconductors and insulators", "design": {"substrate": "InSe P-6m2", "film": "Ba2Nb5O9", "fit": 1}, "method": "One abrupt interface between two stoichiometric slabs in vacuum, at 0 K, with the film strained to the substrate. Indices are on the axes of each space group's standard setting. Each crystal was relaxed beforehand in r²SCAN+rVV10 in VASP. The learned potential PET-MAD ranked its faces and endings, and with D3 chose the arrangement, and but for magnetic metals and some other magnets set the film's thinning and inner displacements and each slab's far face, which DFT holds as they are. r²SCAN+rVV10 in our DFT code (PAW, 480 eV, dipole correction) relaxed up to 6 Å on each side of the interface, and the same atoms of each slab alone, for up to three pairs of endings. The values are those of the pair with the highest work of separation less the cost of its two cuts, which is the potential's less what the bare slabs gain in DFT. Band edges are those of the unstrained bulk crystals in HSE06, plus any spin–orbit shift from r²SCAN in VASP, lined up by the atoms' potentials in each slab's middle, and followed to the interface along any field there.", "check_against_measurements": {"summary": "The barriers were compared with published measurements on 249 pairs, whatever face was measured and with a pair's two barriers related by its measured gap, and were 0.45 eV off for electrons and 0.53 for holes (root mean square), with the largest misses on wide gaps. Their differences between two substrates under one metal beat predicting none, though for electrons only narrowly without the gaps of over 5 eV, but those between two metals on one substrate didn't: they were 0.44 eV off against 0.38, though 70% of those measured at 0.2 eV or more had the right sign. The works were compared with those of 62 pairs, mostly from liquid drops on ceramics or glass and then raised by 28% (the median by which the solid metals' calculated surface energies exceed their liquids' measured surface tensions), and were 0.76 J/m² too high on average, most of all on nitrides, SiC and diamond, and their differences were worse than predicting none (1.04 against 0.54 J/m²). The dipole is unchecked. Where two metals' barriers were calculated to differ by 0.65 eV or more, the measured difference was typically a third of that, so a ranking of metals is the calculation's, and may not hold in real contacts. The 25 electron barriers that were calculated at 0.6 eV or less, with 1.5 eV or more for holes, were 0.5 eV too low on average. About a fifth of the library was added after this comparison: most of its magnets, ordered alloys and semimetals, every crystal of over 24 atoms, and those with Pr, Nd or a noble gas. Eleven electron barriers with those metals, seven of them Cr's, were then 0.77 eV off, or 0.43 without Cr on BN, which was 2.2 eV too low. Three more were stopped unfinished.", "properties": {"electron barrier": {"bar": "missed, with an error in a change of substrate of 0.63 eV, against a bar of 0.40 and 1.31 for predicting no change", "least_change_taken_as_resolved": "0.65 eV"}, "hole barrier": {"bar": "missed, with an error in a change of substrate of 0.80 eV, against a bar of 0.40 and 1.71 for predicting no change", "least_change_taken_as_resolved": "0.8 eV"}}, "failed": {"a barrier's change between two metals on one substrate": "an error of 0.44 eV, against a bar of 0.40 and 0.38 for predicting no change", "work of separation": "an error in a change of 1.04 J/m², against a bar of 0.45 and 0.54 for predicting no change"}}, "known_limit": "Against measurements of liquid metals on crystals with a gap, this method's works of separation did worse than predicting no change. They are those of ideal, clean faces, and can be many times the measured ones, above all on diamond, SiC and nitrides.", "warnings": ["Nothing tests how far the two crystals would react in time, or whether this interface could be grown. Other faces, endings or oxygen contents can give very different values."], "caution": "Some of these results are doubtful; see the notes after them.", "substrate": {"formula": "InSe", "space_group": "P-6m2", "lattice_lengths_A": [4.026, 4.026, 16.891], "face": "(0001)", "cells_in_the_ending": 1, "outer_planes_before_relaxing": "Se, In at 1.3 Å", "on_the_relaxed_bare_face": "each element's outermost atom lies at a depth of 0.0 Å for Se and 1.3 Å for In", "hse06_gap_eV": 1.1, "r2scan_rvv10_gap_without_spin_orbit_coupling_eV": 0.79, "spin_orbit_coupling_included": true, "bare_ionisation_energy_eV": 5.66, "bare_electron_affinity_eV": 4.56}, "film": {"formula": "Ba2Nb5O9", "space_group": "P4/mmm", "lattice_lengths_A": [4.168, 4.168, 12.203], "face": "(001)", "cells_in_the_ending": 1, "outer_planes_before_relaxing": "BaO, NbO₂ at 2.1 Å", "on_the_relaxed_bare_face": "each element's outermost atom lies at a depth of 0.0 Å for O, 0.0 Å for Ba and 2.0 Å for Nb", "note": "The lattice lengths are the unstrained crystal's, and the bare levels the strained film's.", "bare_work_function_eV": 2.12}, "fit": "5 cells of Ba₂Nb₅O₉(001) on 6 of InSe(0001), with [100] along [11-20], in 84.2 Å² and 176 atoms; the film is strained by +0.4% and −3.4% in the plane and +1.2% along its normal", "values": {"electron_barrier_eV": -0.19, "hole_barrier_eV": 1.29, "work_of_separation_J_per_m2": 0.82, "shortest_distance_across_A": 3.11, "interface_dipole_eV": -2.25}, "standard_errors": {"electron_barrier_eV": 0.2, "hole_barrier_eV": 0.2, "interface_dipole_eV": 0.2}, "definitions": {"electron_barrier_eV": "The substrate's conduction edge less the Fermi level.", "hole_barrier_eV": "The Fermi level less the substrate's valence edge.", "work_of_separation_J_per_m2": "The energy to part the interface into two relaxed slabs, with the film still strained.", "shortest_distance_across_A": "The shortest distance between an atom of the substrate and one of the film.", "interface_dipole_eV": "How far joining raises the film's levels against the substrate's, from where a common vacuum level puts them.", "standard_errors": "Rough allowances for tied endings, a field in a slab, charge in r²SCAN's bands or a semimetal's gap on the k-mesh. They aren't statistical, and leave out the method's own error."}, "search": ["the learned potential PET-MAD, with D3's dispersion, relaxed 32 placings of 2 pairs of endings, and has a work of separation of 1.04 J/m² for this one", "InSe ends, before relaxing and in one cell of its face, in Se, In at 1.3 Å", "Ba₂Nb₅O₉ ends, before relaxing and in one cell of its face, in BaO, NbO₂ at 2.1 Å"], "other_endings": ["in the same DFT with Ba₂Nb₅O₉ ending in NbO₂, Nb₂O at 2.1 Å, which ranks 0.26 J/m² behind: electron barrier −0.05 eV, hole barrier 1.15 eV, dipole −1.58 eV and work of separation 0.55 J/m², with a bare work function of 2.93 eV for Ba₂Nb₅O₉ and Nb–Se nearest across (its joined cell's furthest atom, of Se, moved 0.90 Å; less sure, for charge in r²SCAN's own bands, a negative barrier and an unsettled relaxation)"], "bonding": "shortest distance across 3.11 Å (O–Se, the film's atom first); contacts within 1.17 times their covalent radii and 0.7 Å of both atoms' shortest: Ba–Se 10.7 per nm² at 3.28–3.85 Å", "structure": {"cell_A": [[4.026, 0.0, 0.0], [0.0, 20.92, 0.0], [0.0, 0.0, 57.6]], "symbols": "Se In In Se Se In In Se Se In In Se Se In In Se Se In In Se Se In In Se Se In In Se Se In In Se Se In In Se Se In In Se Se In In Se Se In In Se Se In In Se Se In In Se Se In In Se Se In In Se Se In In Se Se In In Se Se In In Se Se In In Se Se In In Se Se In In Se Se In In Se Se In In Se O O Nb Nb Nb O Nb O O Ba O Nb O O O Ba O O Nb Nb Nb O Nb O O Ba O Nb O O O Ba O O Nb Nb Nb O Nb O O Ba O Nb O O O Ba O O Nb Nb Nb O Nb O O Ba O Nb O O O Ba O O Nb Nb Nb O Nb O O Ba O Nb O O O Ba", "substrate_atoms": 96, "positions_from_the_learned_potential_A": [[0.0, 0.01, 6.72], [0.0, 2.33, 8.0], [0.0, 2.32, 10.79], [0.0, 0.0, 12.05], [2.01, 1.16, 15.17], [0.0, 0.0, 16.44], [0.0, 0.0, 19.23], [2.01, 1.16, 20.5], [0.0, 0.0, 23.62], [0.0, 2.32, 24.89], [0.0, 2.32, 27.68], [0.0, 0.0, 28.94], [2.01, 1.16, 32.07], [4.02, 20.92, 33.29], [0.04, 20.86, 36.13], [2.06, 1.04, 37.56], [2.02, 3.49, 6.72], [2.02, 5.82, 8.0], [2.01, 5.81, 10.79], [2.01, 3.49, 12.05], [0.0, 4.65, 15.17], [2.01, 3.49, 16.44], [2.01, 3.49, 19.23], [0.0, 4.65, 20.5], [2.01, 3.49, 23.62], [2.01, 5.81, 24.89], [2.01, 5.81, 27.68], [2.01, 3.49, 28.94], [0.0, 4.65, 32.07], [2.01, 3.48, 33.29], [2.06, 3.35, 36.12], [0.04, 4.58, 37.41], [0.0, 6.98, 6.72], [0.0, 9.3, 8.0], [0.0, 9.3, 10.79], [0.0, 6.97, 12.05], [2.01, 8.14, 15.17], [0.0, 6.97, 16.44], [0.0, 6.97, 19.23], [2.01, 8.14, 20.5], [0.0, 6.97, 23.62], [0.0, 9.3, 24.89], [0.0, 9.3, 27.68], [0.0, 6.97, 28.94], [2.01, 8.14, 32.07], [4.03, 6.98, 33.28], [0.04, 6.93, 36.12], [2.05, 8.09, 37.54], [2.02, 10.47, 6.72], [2.02, 12.79, 8.0], [2.01, 12.78, 10.79], [2.01, 10.46, 12.05], [0.0, 11.62, 15.17], [2.01, 10.46, 16.44], [2.01, 10.46, 19.23], [0.0, 11.62, 20.5], [2.01, 10.46, 23.62], [2.01, 12.78, 24.89], [2.01, 12.78, 27.68], [2.01, 10.46, 28.94], [0.0, 11.62, 32.07], [2.01, 10.46, 33.29], [2.05, 10.39, 36.11], [0.03, 11.61, 37.39], [0.0, 13.95, 6.72], [0.0, 16.28, 8.0], [0.0, 16.27, 10.79], [0.0, 13.95, 12.05], [2.01, 15.11, 15.17], [0.0, 13.95, 16.44], [0.0, 13.95, 19.23], [2.01, 15.11, 20.5], [0.0, 13.95, 23.62], [0.0, 16.27, 24.89], [0.0, 16.27, 27.68], [0.0, 13.95, 28.94], [2.01, 15.11, 32.07], [4.02, 13.95, 33.29], [0.03, 14.0, 36.14], [2.05, 15.15, 37.56], [2.02, 17.44, 6.72], [2.02, 19.76, 8.0], [2.01, 19.76, 10.79], [2.01, 17.43, 12.05], [0.0, 18.6, 15.17], [2.01, 17.43, 16.44], [2.01, 17.43, 19.23], [0.0, 18.6, 20.5], [2.01, 17.43, 23.62], [2.01, 19.76, 24.89], [2.01, 19.76, 27.68], [2.01, 17.43, 28.94], [0.0, 18.6, 32.07], [2.01, 17.44, 33.3], [2.05, 17.43, 36.14], [0.04, 18.54, 37.54], [0.01, 14.26, 50.88], [2.02, 16.35, 50.85], [2.02, 14.27, 50.75], [0.01, 14.26, 48.78], [2.02, 16.34, 48.8], [0.01, 16.35, 48.67], [2.02, 14.26, 46.71], [0.01, 14.26, 46.61], [2.02, 16.35, 46.62], [0.01, 16.36, 44.66], [2.02, 14.28, 44.57], [2.02, 14.28, 42.56], [0.01, 14.27, 42.59], [2.02, 16.36, 42.52], [2.01, 14.21, 40.64], [0.01, 16.35, 40.37], [0.01, 10.08, 50.88], [2.02, 12.17, 50.85], [2.02, 10.08, 50.75], [0.01, 10.08, 48.78], [2.02, 12.16, 48.8], [0.01, 12.17, 48.67], [2.02, 10.08, 46.71], [0.01, 10.08, 46.61], [2.02, 12.17, 46.62], [0.01, 12.16, 44.66], [2.02, 10.07, 44.57], [2.02, 10.06, 42.55], [0.01, 10.07, 42.57], [2.02, 12.17, 42.58], [2.01, 10.1, 40.62], [0.01, 12.17, 40.58], [0.01, 5.89, 50.88], [2.02, 7.99, 50.85], [2.02, 5.9, 50.75], [0.01, 5.89, 48.78], [2.02, 7.98, 48.8], [0.01, 7.98, 48.67], [2.02, 5.89, 46.71], [0.01, 5.89, 46.61], [2.02, 7.99, 46.62], [0.01, 7.98, 44.66], [2.02, 5.91, 44.57], [2.02, 5.9, 42.55], [0.01, 5.89, 42.57], [2.02, 7.99, 42.54], [2.01, 5.9, 40.62], [0.04, 7.97, 40.4], [0.01, 1.71, 50.88], [2.02, 3.8, 50.85], [2.02, 1.72, 50.75], [0.01, 1.71, 48.78], [2.02, 3.79, 48.8], [0.01, 3.8, 48.67], [2.02, 1.71, 46.71], [0.01, 1.71, 46.61], [2.02, 3.8, 46.62], [0.01, 3.8, 44.67], [2.01, 1.7, 44.57], [2.02, 1.68, 42.56], [0.0, 1.69, 42.59], [2.02, 3.81, 42.58], [2.01, 1.78, 40.64], [0.0, 3.76, 40.55], [0.01, 18.44, 50.88], [2.02, 20.54, 50.85], [2.02, 18.45, 50.75], [0.01, 18.44, 48.78], [2.02, 20.53, 48.8], [0.01, 20.54, 48.67], [2.02, 18.45, 46.71], [0.01, 18.45, 46.61], [2.02, 20.54, 46.62], [0.01, 20.52, 44.66], [2.02, 18.45, 44.55], [2.02, 18.44, 42.52], [0.01, 18.44, 42.54], [2.02, 20.54, 42.52], [2.02, 18.45, 40.59], [0.02, 20.51, 40.38]], "relaxed_positions_A": [[0.0, 0.01, 6.72], [0.0, 2.33, 8.0], [0.0, 2.32, 10.79], [0.0, 0.0, 12.05], [2.01, 1.16, 15.17], [0.0, 0.0, 16.44], [0.0, 0.0, 19.23], [2.01, 1.16, 20.5], [0.0, 0.0, 23.62], [0.0, 2.32, 24.89], [0.0, 2.32, 27.68], [0.0, 0.0, 28.94], [2.01, 1.16, 32.07], [4.03, 20.93, 33.39], [-0.2, 21.49, 36.15], [1.76, 0.56, 37.87], [2.02, 3.49, 6.72], [2.02, 5.82, 8.0], [2.01, 5.81, 10.79], [2.01, 3.49, 12.05], [0.0, 4.65, 15.17], [2.01, 3.49, 16.44], [2.01, 3.49, 19.23], [0.0, 4.65, 20.5], [2.01, 3.49, 23.62], [2.01, 5.81, 24.89], [2.01, 5.81, 27.68], [2.01, 3.49, 28.94], [0.0, 4.65, 32.07], [1.98, 3.53, 33.4], [2.76, 3.19, 36.07], [0.66, 4.61, 37.39], [0.0, 6.98, 6.72], [0.0, 9.3, 8.0], [0.0, 9.3, 10.79], [0.0, 6.97, 12.05], [2.01, 8.14, 15.17], [0.0, 6.97, 16.44], [0.0, 6.97, 19.23], [2.01, 8.14, 20.5], [0.0, 6.97, 23.62], [0.0, 9.3, 24.89], [0.0, 9.3, 27.68], [0.0, 6.97, 28.94], [2.01, 8.14, 32.07], [4.03, 6.91, 33.29], [0.21, 6.8, 36.08], [2.21, 8.08, 37.41], [2.02, 10.47, 6.72], [2.02, 12.79, 8.0], [2.01, 12.78, 10.79], [2.01, 10.46, 12.05], [0.0, 11.62, 15.17], [2.01, 10.46, 16.44], [2.01, 10.46, 19.23], [0.0, 11.62, 20.5], [2.01, 10.46, 23.62], [2.01, 12.78, 24.89], [2.01, 12.78, 27.68], [2.01, 10.46, 28.94], [0.0, 11.62, 32.07], [2.02, 10.44, 33.28], [2.13, 10.34, 36.06], [0.1, 11.54, 37.3], [0.0, 13.95, 6.72], [0.0, 16.28, 8.0], [0.0, 16.27, 10.79], [0.0, 13.95, 12.05], [2.01, 15.11, 15.17], [0.0, 13.95, 16.44], [0.0, 13.95, 19.23], [2.01, 15.11, 20.5], [0.0, 13.95, 23.62], [0.0, 16.27, 24.89], [0.0, 16.27, 27.68], [0.0, 13.95, 28.94], [2.01, 15.11, 32.07], [4.03, 13.96, 33.28], [0.03, 13.92, 36.06], [2.03, 14.99, 37.37], [2.02, 17.44, 6.72], [2.02, 19.76, 8.0], [2.01, 19.76, 10.79], [2.01, 17.43, 12.05], [0.0, 18.6, 15.17], [2.01, 17.43, 16.44], [2.01, 17.43, 19.23], [0.0, 18.6, 20.5], [2.01, 17.43, 23.62], [2.01, 19.76, 24.89], [2.01, 19.76, 27.68], [2.01, 17.43, 28.94], [0.0, 18.6, 32.07], [2.01, 17.48, 33.35], [1.97, 17.47, 36.16], [-0.05, 18.3, 37.56], [-0.07, 14.26, 50.88], [1.95, 16.35, 50.85], [1.95, 14.26, 50.75], [-0.06, 14.26, 48.78], [1.95, 16.34, 48.8], [-0.06, 16.35, 48.67], [1.95, 14.26, 46.71], [-0.07, 14.26, 46.61], [1.95, 16.35, 46.62], [-0.07, 16.36, 44.63], [1.95, 14.26, 44.57], [1.94, 14.28, 42.55], [-0.07, 14.26, 42.59], [1.94, 16.34, 42.55], [1.95, 14.22, 40.65], [-0.07, 16.36, 40.41], [-0.07, 10.07, 50.88], [1.95, 12.17, 50.85], [1.95, 10.08, 50.75], [-0.06, 10.07, 48.78], [1.95, 12.16, 48.8], [-0.06, 12.16, 48.67], [1.95, 10.07, 46.71], [-0.07, 10.07, 46.61], [1.95, 12.17, 46.62], [-0.06, 12.16, 44.64], [1.95, 10.07, 44.57], [1.95, 10.06, 42.54], [-0.06, 10.07, 42.57], [1.95, 12.16, 42.57], [1.95, 10.09, 40.63], [-0.07, 12.18, 40.58], [-0.07, 5.89, 50.88], [1.95, 7.98, 50.85], [1.95, 5.9, 50.75], [-0.06, 5.89, 48.78], [1.95, 7.97, 48.8], [-0.06, 7.98, 48.67], [1.95, 5.89, 46.71], [-0.07, 5.89, 46.61], [1.95, 7.98, 46.62], [-0.06, 7.98, 44.64], [1.95, 5.91, 44.57], [1.95, 5.88, 42.55], [-0.06, 5.89, 42.57], [1.96, 7.99, 42.55], [1.97, 5.93, 40.64], [-0.03, 7.96, 40.47], [-0.07, 1.71, 50.88], [1.95, 3.8, 50.85], [1.95, 1.71, 50.75], [-0.06, 1.7, 48.78], [1.95, 3.79, 48.8], [-0.06, 3.8, 48.67], [1.95, 1.71, 46.71], [-0.07, 1.71, 46.61], [1.95, 3.8, 46.62], [-0.07, 3.79, 44.64], [1.95, 1.7, 44.59], [1.94, 1.67, 42.55], [-0.07, 1.68, 42.61], [1.94, 3.82, 42.6], [1.97, 1.85, 40.69], [-0.08, 3.76, 40.53], [-0.07, 18.44, 50.88], [1.95, 20.53, 50.85], [1.95, 18.45, 50.75], [-0.06, 18.44, 48.78], [1.95, 20.52, 48.8], [-0.06, 20.53, 48.67], [1.95, 18.44, 46.71], [-0.07, 18.44, 46.61], [1.95, 20.53, 46.62], [-0.07, 20.52, 44.63], [1.94, 18.44, 44.56], [1.93, 18.44, 42.52], [-0.08, 18.43, 42.56], [1.93, 20.53, 42.52], [1.94, 18.38, 40.62], [-0.15, 20.47, 40.34]], "largest_force_eV_per_A": 0.079}, "notes_on_the_results": {"warnings": ["The Fermi level has reached r²SCAN's own conduction band, whose carriers hold it back, so the barriers are less sure. The edges are read just behind the relaxed atoms.", "A negative barrier's size isn't reliable, since the edges were corrected after the charge had settled, and the k-mesh misses the band's extremum. It means that there is little or no barrier, and that the other is about the gap."]}, "run_times": ["structure search with the learned potential PET-MAD and D3 (176 atoms): 158 s on 16 vCPUs (Intel Xeon).", "r²SCAN+rVV10 potentials and edges of a bulk crystal in our DFT code (8 atoms): 7 s on 16 vCPUs (AMD EPYC).", "HSE06 band edges of a bulk crystal in our DFT code (8 atoms): 10 s on 16 vCPUs (AMD EPYC).", "r²SCAN+rVV10 relaxation of a slab in our DFT code, 3 runs (96 to 176 atoms): 157 to 3,840 s each on 16 vCPUs (AMD EPYC, Intel Xeon).", "r²SCAN+rVV10 single point of a slab in our DFT code (176 atoms): 378 s on 60 vCPUs (AMD EPYC).", "r²SCAN+rVV10 single point of a slab in our DFT code (96 atoms): 211 s on 16 vCPUs (Intel Xeon).", "r²SCAN+rVV10 relaxation of a slab in our DFT code, 5 runs (80 to 176 atoms): 424 to 17,361 s each on 16 vCPUs (AMD EPYC, Intel Xeon).", "r²SCAN+rVV10 single point of a slab in our DFT code, 2 runs (80 atoms): 305 to 432 s each on 16 vCPUs (Intel Xeon).", "r²SCAN+rVV10 single point of a slab in our DFT code (176 atoms): 1,931 s on 60 vCPUs (Intel Xeon)."]}